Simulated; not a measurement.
{"formula": "Ra2CdAs2", "space_group": "Cmc2_1", "property": "Bader charges", "method": {"name": "r²SCAN+rVV10, with Bader's analysis of the density", "program": "our DFT code", "known_error": "In our tests on over 100 crystals, our DFT code's and VASP's mean charges of an element differed by 0.01 e in the median, and by about 0.3 e at most, in perchlorates, where our DFT code's match a calculation with all the electrons."}, "notes": ["Sites are numbered by element in the order of the structure's list, and are given only where an element's atoms differ by 0.05 e or more.", "A Bader charge is not an oxidation state: in a salt it's usually smaller, and in an alloy it also counts how the atoms share the space.", "Our own script averages the atoms' charges, and gives any maximum of the density on a bond between two like atoms of a non-metal or metalloid to those atoms.", "The values leave out spin–orbit coupling.", "The remaining notes are on the crystal's structure and ground state.", "Nearly all the compounds of Ra from which the hull is built are copies of like elements' compounds, so a missing competing phase is likelier than usual."], "caution": "The crystal's structure or ground state is in some doubt; see the notes after the results.", "structure": {"cell": {"a": 4.677, "b": 17.753, "c": 8.344}, "sites": [["Ra", "4a", 0, 0.0402, 0], ["Ra", "4a", 0, 0.2043, 0.3337], ["Cd", "4a", 0, 0.4064, 0.1445], ["As", "4a", 0, 0.169, 0.7199], ["As", "4a", 0, 0.441, 0.8028]], "relaxed_in": "r²SCAN+rVV10", "starting_structure": "a guess, made by putting other elements into another crystal's structure, with its cell estimated from like compounds, by learned potentials and a fit to DFT's volumes"}, "values": {"mean_charges_e": {"Ra": 1.33, "Cd": 0.29, "As": -1.47}, "charges_of_unlike_sites_e": {"As1": -1.43, "As2": -1.52}, "mean_basin_volumes_Å3": {"Ra": 34.2, "Cd": 24.5, "As": 40.2}}, "ground_state": {"method": "r²SCAN+rVV10", "program": "our DFT code", "energy_above_hull_meV_per_atom": 0, "magnetic_order": "none"}, "notes_on_the_results": {"notes": ["The remaining notes are on the crystal's structure and ground state.", "In r²SCAN+rVV10, a gap as narrow as this crystal's is often half the real one, or less."]}, "run_times": {"this_property": ["Our DFT code, r²SCAN+rVV10 single point with Bader charges (10 atoms, 144 k-points): 65 s on 4 vCPUs (AMD EPYC)."]}}